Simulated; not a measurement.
{"series": "Adsorption of AlCl3 on bixbyite Y₂O₃(111)", "what_changes": "how the surface is ended", "about": "These values are gathered from the members' own records, and the series may have further members that aren't given here. A pair of members is compared in the methods that have both. The methods disagree on it if two put it in opposite orders, each by more than any stated margin, and it's otherwise too close to tell if one is within that margin. Signs are counted likewise. A percentage is null where the mean size is within the margin. Agreement between methods doesn't show that they're right.", "quantities": [{"quantity": "adsorption energy, in eV", "methods_and_checks": ["Plane-wave PAW DFT, with one adsorbate in a periodic slab's cell. A learned potential proposed the poses, r²SCAN+rVV10 relaxed the best, and the other functionals took its lowest structure, which they relaxed again on metals and left as it was elsewhere, so another form may be lower in them. Each value is for the lowest structure found in which the adsorbate stays whole, counted from the clean slab and the free adsorbate, and is negative for binding. A member that reacted in every start, or in effect in its lowest structure, is missing. Reactions weren't searched for and no barrier was calculated, so a member with no remark on a lower product may be only metastable too. Members can also differ in their cell, as each one's coverage shows, and unlike surfaces in their slab's thickness and in how fully they're ended."], "members": [{"member": "bare bixbyite Y₂O₃(111)", "note": "0.5 per nm²; Al bonded to the surface's O at 1.73 Å; counted from the monomer, though its vapour can be largely dimers; the search also met a lower product of a reaction, at -4.56 eV in r²SCAN+rVV10; its class is unchecked against measurements", "r²SCAN+rVV10": -4.09, "rev-vdW-DF2": -3.7, "RPBE-D3": -3.59, "HSE06-D3": -4.34, "ωB97M-V": -4.16}, {"member": "fluorinated bixbyite Y₂O₃(111), with 3.1 bridging F per nm²", "note": "0.5 per nm²; Al bonded to the surface's O at 1.74 Å; counted from the monomer, though its vapour can be largely dimers; its class is unchecked against measurements", "r²SCAN+rVV10": -3.61, "rev-vdW-DF2": -3.18, "RPBE-D3": -2.97, "HSE06-D3": -3.81, "ωB97M-V": -3.66}, {"member": "fluorinated bixbyite Y₂O₃(111), with 9.3 F per nm²", "note": "0.5 per nm²; Al bonded to the surface's O at 1.75 Å; counted from the monomer, though its vapour can be largely dimers; its class is unchecked against measurements", "r²SCAN+rVV10": -3.29, "rev-vdW-DF2": -2.83, "RPBE-D3": -2.54, "HSE06-D3": -3.44, "ωB97M-V": -3.35}, {"member": "hydroxylated bixbyite Y₂O₃(111), with 3.1 bridging OH per nm²", "note": "0.5 per nm²; Al bonded to the surface's O at 1.73 Å, hydrogen-bonded; counted from the monomer, though its vapour can be largely dimers; its class is unchecked against measurements", "r²SCAN+rVV10": -4.12, "rev-vdW-DF2": -3.69, "RPBE-D3": -3.57, "HSE06-D3": -4.35, "ωB97M-V": -4.16}], "agreement": {"margin": 0.05, "all methods": {"on_each_member's_sign": {"agree": 4, "disagree": 0}, "on_each_pair's_order": {"agree": 5, "disagree": 0, "too_close_to_tell": 1}}, "rev-vdW-DF2 against r²SCAN+rVV10": {"on_each_member's_sign": {"agree": 4, "disagree": 0}, "on_each_pair's_order": {"agree": 5, "disagree": 0, "too_close_to_tell": 1}, "mean_difference": 0.427, "mean_absolute_difference_as_percent_of_the_mean_size": 11.3, "mean_absolute_difference_in_changes_between_members_as_percent_of_their_mean_size": 7.1}, "RPBE-D3 against r²SCAN+rVV10": {"on_each_member's_sign": {"agree": 4, "disagree": 0}, "on_each_pair's_order": {"agree": 5, "disagree": 0, "too_close_to_tell": 1}, "mean_difference": 0.61, "mean_absolute_difference_as_percent_of_the_mean_size": 16.1, "mean_absolute_difference_in_changes_between_members_as_percent_of_their_mean_size": 28.3}, "HSE06-D3 against r²SCAN+rVV10": {"on_each_member's_sign": {"agree": 4, "disagree": 0}, "on_each_pair's_order": {"agree": 5, "disagree": 0, "too_close_to_tell": 1}, "mean_difference": -0.207, "mean_absolute_difference_as_percent_of_the_mean_size": 5.5, "mean_absolute_difference_in_changes_between_members_as_percent_of_their_mean_size": 11.1}, "ωB97M-V against r²SCAN+rVV10": {"on_each_member's_sign": {"agree": 4, "disagree": 0}, "on_each_pair's_order": {"agree": 5, "disagree": 0, "too_close_to_tell": 1}, "mean_difference": -0.055, "mean_absolute_difference_as_percent_of_the_mean_size": 1.5, "mean_absolute_difference_in_changes_between_members_as_percent_of_their_mean_size": 3.4}}}]}